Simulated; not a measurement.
{"formula": "K3PoS2", "space_group": "P-62m", "property": "magnetic ground state among collinear orders", "method": {"name": "r²SCAN+rVV10", "program": "dft", "known_error": "On metals with no moment on V to Ni or in an f shell in our tests, it told rightly whether a magnet has a net moment or is an antiferromagnet in 4 of 7, gave moments to 7 of 18 that have no magnetic order, and made weak magnets' moments several times too large."}, "notes": ["The moments are spins alone, and a site's is that within a sphere whose radius is about 0.4 of its atom's shortest bond.", "The values leave out spin–orbit coupling.", "Nearly all the compounds of Po from which the hull is built are copies of like elements' compounds, so a missing competing phase is likelier than usual."], "caution": "Some of these results are doubtful; see the notes after them.", "structure": {"cell": {"a": 8.883, "c": 6.238}, "sites": [["K", "3f", 0.3494, 0, 0], ["K", "3g", 0.6237, 0, 0.5], ["Po", "2e", 0, 0, 0.253], ["S", "4h", "1/3", "2/3", 0.1727]], "relaxed_in": "r²SCAN+rVV10", "starting_structure": "a guess, made by putting other elements into another crystal's structure, with its cell estimated from like compounds, by learned potentials and a fit to DFT's volumes"}, "values": {"magnetic_order": "ferromagnetic", "kind_of_order_is_decided_in_this_method": false, "net_moment_μB_per_formula_unit": 0.11, "magnetisation_T": 0.006, "site_moments_μB": {"Po": 0.06}, "spin_polarisation_at_fermi_level_percent": -63, "list_of_orders": [{"order": "parallel spins", "energy_meV_per_magnetic_atom": 0}, {"order": "no moments", "energy_meV_per_magnetic_atom": 3.8}]}, "ground_state": {"method": "r²SCAN+rVV10", "program": "dft", "energy_above_hull_meV_per_atom": 58}, "notes_on_the_results": {"notes": ["By their coarse meshes of k-points, the list's energies can be several meV off.", "The polarisation is averaged over about 0.1 eV, and is negative since it favours the minority spin.", "The magnetic order is undecided, since no order with opposed spins was tried. The values are for parallel spins. DFT often gives a metal weak moments that the real one lacks, so this one's may not be real.", "This is the lowest state found from two collinear starts. The list's distances and energies, per Po, are from rougher runs with fewer k-points, on the structure relaxed from parallel spins. With the two compared states relaxed and with the full k-points, the best other state lies 1.2 meV per Po higher.", "Spin–orbit coupling takes the ground state's density of states at the Fermi level from 0.24 to 0.09 per eV per atom."]}}